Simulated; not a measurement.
{"formula": "BaCrO4", "space_group": "P2_1/c", "property": "effective masses", "method": {"name": "r²SCAN without spin–orbit coupling or phonons, as the bare bands' conductivity masses, averaged over each edge's carriers at 300 K", "program": "The DFT code and BoltzTraP2 26.3.1"}, "notes": ["A carrier's mass is the harmonic mean over directions.", "The distance to the next band is the least at one k-point, among the states within 0.1 eV of the edge.", "A density-of-states mass gives the effective density of states at 300 K, and can lie under the conductivity mass where a band isn't parabolic.", "Coordinates of k are in the reciprocal axes of the conventional cell.", "The remaining notes are on the crystal's structure and ground state.", "In a chromate or an alkali metal's vanadate, the gap in r²SCAN can be too wide, as four were by 15 to 23% in our tests."], "caution": "Some of these results are doubtful; see the notes after them.", "structure": {"cell": {"a": 7.006, "b": 7.715, "c": 9.024, "beta": 127.08}, "sites": [["Ba", "4e", 0.1723, 0.1623, 0.2752], ["Cr", "4e", 0.3039, 0.6704, 0.1935], ["O", "4e", 0.1102, 0.669, 0.6216], ["O", "4e", 0.2112, 0.5128, 0.2573], ["O", "4e", 0.3131, 0.6122, 0.0233], ["O", "4e", 0.4251, 0.2298, 0.1353]], "relaxed_in": "r²SCAN", "starting_structure": "a guess, made by putting other elements into another crystal's structure, and relaxing or resizing it with learned potentials"}, "values": {"electron_mass_mₑ": 8.2, "electron_masses_by_direction_mₑ": {"along b": 6.6, "at 20° from the normal to the ab plane": 7.2, "at 20° from a": 14}, "electron_density_of_states_mass_mₑ": 12, "effective_density_of_conduction_states_at_300_K_per_cm3": 1.1e+21, "conduction_bottom_at": "near k = (0.05, 0, −0.36)", "distance_to_the_next_conduction_band_eV": 0.0, "hole_mass_mₑ": 6.7, "hole_masses_by_direction_mₑ": {"at 17° from the normal to the bc plane": 5.0, "along b": 6.1, "at 17° from c": 12}, "hole_density_of_states_mass_mₑ": 5.7, "effective_density_of_valence_states_at_300_K_per_cm3": 3.4e+20, "valence_top_at": "zone-boundary point k = (0.5, 0, 0)", "distance_to_the_next_valence_band_eV": 0.0}, "ground_state": {"method": "r²SCAN", "program": "dft", "energy_above_hull_meV_per_atom": 0, "magnetic_order": "none"}, "notes_on_the_results": {"on_the_method": {"known_error": "We have no test on bands as narrow as its electrons' and holes', whose masses depend strongly on the functional, and whose real carriers often hop as small polarons."}}, "run_times": {"this_property": ["r²SCAN single point with band energies, 5 runs (24 atoms, 24 k-points): from 10 s (bands at 50 k-points) to 41 s (bands at 320 k-points) on 16 vCPUs (AMD EPYC), summing to 2.3 min.", "r²SCAN single point with band energies (24 atoms, 24 k-points, bands at 1 k-point): 11 s on 4 vCPUs (AMD EPYC).", "BoltzTraP2, band interpolation and Boltzmann transport (24 atoms, 18 bands, 542 irreducible k-points): 8 s on 4 vCPUs (AMD EPYC).", "Together these used 38 vCPU-minutes."]}}